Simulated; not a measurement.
{"reaction": "Rh(C2H4)Cp + NH3 → RhH(C2H4)(NH2)Cp", "what": "Oxidative addition in the gas: the metal inserts into the N–H bond of NH3.", "abbreviations": {"Cp": "cyclopentadienyl, C5H5"}, "about": "One reaction of two uncharged molecules in the gas. The first is a precursor for atomic layer or chemical vapour deposition, a fragment of one or the product of its earlier exchanges, and the other a co-reactant, etchant, by-product or radical that it may meet. Such reactions run where doses overlap, and are only analogues of those on a surface. The reaction was listed by rule, so the same pair may react faster in another way, and its molecules may never have been made. Each is taken as a monomer, though some, such as BH3 and many of Al's, dimerise. Formulas show which atoms are joined, and no multiple bonds.", "method": {"program": "PySCF 2.15.1, in Gaussian basis sets with density fitting. Elements beyond Kr have scalar-relativistic core potentials, and lighter ones no relativity.", "search": "The learned potential OrbMol-v2 searched each molecule's shapes, conformers and spins. It sought the path from random guesses with the bonds half made, and by drawing the free molecules together, and followed each saddle down on both sides. Isomers of one complex are taken to interconvert freely.", "structures": "The lowest few forms of each molecule and the lowest path's saddles were relaxed in ωB97X-D3(BJ), in def2-TZVP with def2-SVP on C and H. So were that path's intermediates, and the reactants' complex and the deepest one where the potential binds them by over 34 kJ/mol, in one whole spin. That functional also gave the harmonic vibrations (by finite differences), the dipoles, the Mayer bond orders and the Hirshfeld charges, whose free atoms are spherical, spin-restricted Hartree–Fock ones.", "energies": "Single points on those structures in def2-TZVPD, with no counterpoise correction. ωB97M-V is the main method, and each molecule has the spin that is lowest in it. Open shells are unrestricted, and so is a singlet saddle, pair's complex or molecule with a partly filled d shell, where ωB97X-D3(BJ) finds that lower. Those states were tested for stability only in that functional, from which the others start. The d⁰ molecules of Cr, Ru and Os were tested too, unless a doubt says otherwise, but are taken as open shells only where all four functionals prefer that by 8 kJ/mol or more, since exact exchange favours it. Other singlet molecules are restricted and untested. r²SCAN has no exact exchange, and usually puts barriers too low. Spin–orbit coupling is left out, but for the levels of free O, OH and halogen atoms, which are from separate first-order PBE0 runs in our DFT code.", "CCSD(T)": "On restricted Hartree–Fock orbitals with a frozen core, in def2-TZVPP, plus MP2's change on going to def2-QZVPP. It isn't extrapolated to a complete basis. Transition metals' outer s and p shells, and the d shells of Ga to Br and In to I, are correlated in these valence bases with no counterpoise correction, which overbinds their saddles and complexes (by up to 26 kJ/mol, or 39%, in a few tests in MP2).", "thermal_terms": "Ideal gases at 1 bar, of rigid rotors with unscaled harmonic vibrations, each in one conformer. The entropy of modes under about 100 cm⁻¹ is damped by Grimme's formula. All the methods share these terms.", "rates": "Transition-state theory from the free reactants over each saddle, with Eckart's tunnelling. That is in series with their meeting, as hard spheres 5 Å across, and with the products' parting, by detailed balance with such a meeting (or for a single product, with its falling apart at kT/h). They're forward rates, in the limit of high pressure, with any complex in a steady state. An error of 10 kJ/mol changes one eightfold at 300 °C. The shared entropies' error can be tenfold too, and isn't in the spread."}, "known_errors": ["Against measurements on small molecules, ωB97M-V missed three of our five marks. Its reaction enthalpies are off by 7 kJ/mol on average (8%) in 27 cases with no transition metal, which passed, and by 20 (24%) in 14 with one, which missed. Its 16 rates of abstraction are off threefold on average, which passed. Its 12 other rates are off twentyfold, and their changes between like cases by 106%, which missed. The worst are its only two of transition metals: Ti(NMe2)4 with NH3 is ten million times too slow, for no known reason, and Fe(CO)4 with H2, which changes spin, 20,000 times too fast. Its 20 activation energies are off by 7 kJ/mol (42%), which missed. In that order CCSD(T), which lacks that Ti case, is off by 6%, 16%, elevenfold, eightfold and 21%. Four more cases have no calculated rate. Nearly all the rates are of silanes and germanes, and none is of Mo, W, Ru, Rh or Ir, nor of an exchange between centres, a silylation, an addition to an oxo or a transfer of O.", "In 47 random cases with a rate, most of them small, a separate search from other random starts gave one over ten times higher in 1 (2%), by 300,000 times, and over ten times lower in 2.", "DFT refines only the potential's lowest saddle for a stage, unless that fails. "], "molecules": {"Rh(C2H4)Cp": {"spin": "singlet", "other_spins_over_it_kJ_mol": {"triplet": {"ωB97M-V": 27.5, "PW6B95-D3(BJ)": 28.3, "PBE0-D3(BJ)": 26.4, "r²SCAN-D4": 26.0}}, "charges_e": ["Rh +0.31"], "dipole_D": 0.88, "symmetry_number": 1}, "NH3": {"spin": "singlet", "reacting_bonds": ["N–H 1.01 Å, order 1.00"], "charges_e": ["N -0.33"], "dipole_D": 1.7, "symmetry_number": 3}, "RhH(C2H4)(NH2)Cp": {"spin": "singlet", "reacting_bonds": ["Rh–N 2.04 Å, order 0.90", "Rh–H 1.53 Å, order 0.82"], "charges_e": ["Rh +0.39"], "dipole_D": 2.86, "symmetry_number": 1}}, "the_parted_bond_in_the_product": "N–H 2.29 Å, order 0.04", "reaction_enthalpy_at_298_K_kJ_mol": {"ωB97M-V": -4.8, "PW6B95-D3(BJ)": 1.6, "PBE0-D3(BJ)": -7.3, "r²SCAN-D4": -32.0, "CCSD(T)": -16.9, "range": "33.6 kJ/mol, 268% of their mean size", "signs": "too near zero to tell"}, "of_which_zero_point_kJ_mol": 5.6, "reaction_entropy_at_298_K_J_mol_K": -151.5, "ωB97M-V_reaction_free_energy_at_1_bar_kJ_mol": {"100 °C": 51.8, "200 °C": 67.0, "300 °C": 81.9, "400 °C": 96.6}, "paths": [{"whole_spin": "singlet", "tries": 208, "path": "The lowest found. A lower one may exist.", "stages": [{"saddle_between": "the reactants' complex and the product, by descents on the potential, whose saddle is like this one", "imaginary_mode_cm-1": "973i", "enthalpy_over_the_free_reactants_at_298_K_kJ_mol": {"ωB97M-V": 31.6, "PW6B95-D3(BJ)": 34.7, "PBE0-D3(BJ)": 23.2, "r²SCAN-D4": 1.0, "CCSD(T)": 15.7, "range": "33.7 kJ/mol, 159% of their mean size", "signs": "too near zero to tell"}, "of_which_zero_point_kJ_mol": 0.9, "entropy_at_298_K_J_mol_K": -154.0, "parting": ["N–H 1.57 Å, order 0.38"], "forming": ["Rh–N 2.08 Å, order 0.56", "Rh–H 1.55 Å, order 0.59"], "charge_on_the_first_reactants_atoms_e": 0.15, "structure_Å": "Rh 0.00 0.00 0.00; C -1.22 0.14 -1.71; H -0.68 -0.21 -2.60; H -1.62 1.15 -1.78; C -1.79 -0.78 -0.80; H -1.73 -1.85 -1.01; H -2.64 -0.49 -0.19; C 1.48 1.57 0.84; H 2.47 1.73 0.42; C 1.14 0.56 1.82; H 1.85 -0.11 2.31; C -0.25 0.67 2.11; H -0.81 0.08 2.83; C -0.78 1.65 1.22; H -1.82 1.97 1.18; C 0.31 2.26 0.49; H 0.23 3.06 -0.24; N 1.25 -1.21 -1.14; H 0.27 -1.53 0.04; H 0.78 -1.86 -1.77; H 1.96 -1.73 -0.65"}], "lowest_complexes_found": [{"what": "the reactants' complex", "enthalpy_over_the_free_reactants_at_298_K_kJ_mol": {"ωB97M-V": -107.9, "PW6B95-D3(BJ)": -100.2, "PBE0-D3(BJ)": -106.9, "r²SCAN-D4": -109.6, "range": "9.4 kJ/mol, 9% of their mean size", "signs": "agree"}, "entropy_at_298_K_J_mol_K": -148.1, "parting": ["N–H 1.02 Å, order 0.97"], "forming": ["Rh–N 2.14 Å, order 0.39", "Rh–H 2.67 Å, order 0.00"], "charge_on_the_first_reactants_atoms_e": -0.22}]}], "rates": {"°C": [100, 200, 300, 400], "log10_rate_constant_cm3_per_molecule_and_s": {"ωB97M-V": [-18.6, -17.6, -16.8, -16.3], "PW6B95-D3(BJ)": [-19.0, -17.9, -17.1, -16.5], "PBE0-D3(BJ)": [-17.4, -16.6, -16.1, -15.6], "r²SCAN-D4": [-14.4, -14.2, -14.1, -13.9], "CCSD(T)": [-16.4, -15.8, -15.4, -15.0], "range": [4.6, 3.7, 3.0, 2.6]}, "ωB97M-V_log10_chance_per_collision": [-9.3, -8.4, -7.7, -7.2], "ωB97M-V_limited_at_300_°C_by": "a saddle", "ωB97M-V_tunnelling_factor_at_the_highest_saddle": [1.9, 1.5, 1.3, 1.2]}, "doubts": ["A single product has to lose its energy in collisions, so at a reactor's low pressure the rate can be far lower, or the product may fall apart in another way."], "run_times": ["search over shapes, conformers and spins, with the learned potential OrbMol-v2, 3 runs (4 to 21 atoms): 12 to 153 s each on 4 vCPUs (AMD EPYC, Intel Xeon).", "ωB97X-D3(BJ) relaxations and vibrations, and single points in four functionals, in PySCF, 2 runs (17 to 21 atoms): 1,952 to 2,237 s each on 8 vCPUs (AMD EPYC).", "ωB97X-D3(BJ) relaxations and vibrations, and single points in four functionals, in PySCF (4 atoms): 16 s on 4 vCPUs (AMD EPYC).", "search for a reaction's path, with the learned potential OrbMol-v2, 2 runs (21 atoms): 548 to 721 s each on 16 vCPUs (AMD EPYC, Intel Xeon).", "ωB97X-D3(BJ) saddle search and vibrations, and single points in four functionals, in PySCF (21 atoms): 1,228 s on 8 vCPUs (AMD EPYC).", "ωB97X-D3(BJ) relaxation of a complex, its vibrations, and single points in four functionals, in PySCF (21 atoms): 1,975 s on 8 vCPUs (AMD EPYC).", "CCSD(T) in a triple-zeta basis, and MP2 in that and a quadruple-zeta one, in PySCF, 3 runs (17 to 21 atoms): 5,157 to 8,887 s each on 32 vCPUs (AMD EPYC).", "CCSD(T) in a triple-zeta basis, and MP2 in that and a quadruple-zeta one, in PySCF (4 atoms): 8 s on 4 vCPUs (AMD EPYC)."]}